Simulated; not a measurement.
{"series": "Covers on the 1.77 nm (001) film of NbAs (TaAs type) whose faces are the two unlike sides of one cut, with the upper ending in Nb", "what_changes": "the element on its upper face, at 8.3 atoms per nm²", "about": "These values are gathered from the members' own records, and the series may have further members that aren't given here. A pair of members is compared in the methods that have both. The methods disagree on it if two put it in opposite orders, each by more than any stated margin, and it's otherwise too close to tell if one is within that margin. Signs are counted likewise. A percentage is null where the mean size is within the margin. Agreement between methods doesn't show that they're right.", "quantities": [{"quantity": "the change in the ballistic conductance along [010], in % of the bare film's", "methods_and_checks": ["Plane-wave DFT in VASP, for perfect, free-standing cuts through the crystal, relaxed in r²SCAN, and scaled to each other method's lattice. The cover has one atom in each repeat of the bare film, or 8.3 per nm². It's perfectly ordered, so it changes the bands but scatters nothing. Its atoms lie 3.5 Å apart, in rows that are 3.5 Å apart and run at 0° to [010] and 90° to [100]. PBEsol+SOC has spin–orbit coupling. Sizes are nominal. The ballistic conductance counts the open channels at 300 K, and isn't a resistivity. It hasn't been checked against measurements."], "members": [{"member": "F", "note": "Of the bare film. It has moments in r²SCAN, unlike the bulk in these runs. r²SCAN tends to overestimate a metal's moments, so they may be too large or spurious.", "r²SCAN": -22.0, "PBEsol": -39.0, "RPBE": -32.0}, {"member": "H", "note": "It has moments in r²SCAN, unlike the bulk in these runs. r²SCAN tends to overestimate a metal's moments, so they may be too large or spurious. The methods differ by over half on the largest moment, which is part of their spread.", "r²SCAN": -10.0, "PBEsol": -10.0, "RPBE": 1.0}, {"member": "N", "note": "Of the bare film. It has moments in r²SCAN, unlike the bulk in these runs. r²SCAN tends to overestimate a metal's moments, so they may be too large or spurious.", "r²SCAN": 15.0, "PBEsol": -11.0, "RPBE": 2.0}, {"member": "O", "note": "Of the bare film. It has moments in r²SCAN, unlike the bulk in these runs. r²SCAN tends to overestimate a metal's moments, so they may be too large or spurious.", "r²SCAN": 2.0, "PBEsol": -22.0, "RPBE": -12.0}], "agreement": {"margin": 3.0, "all methods": {"on_each_member's_sign": {"agree": 1, "disagree": 1, "too_close_to_tell": 2}, "on_each_pair's_order": {"agree": 4, "disagree": 1, "too_close_to_tell": 1}}, "PBEsol against r²SCAN": {"on_each_member's_sign": {"agree": 2, "disagree": 1, "too_close_to_tell": 1}, "on_each_pair's_order": {"agree": 4, "disagree": 1, "too_close_to_tell": 1}, "mean_difference": -16.8, "mean_absolute_difference_as_percent_of_the_mean_size": 136.7, "mean_absolute_difference_in_changes_between_members_as_percent_of_their_mean_size": 69.1}, "RPBE against r²SCAN": {"on_each_member's_sign": {"agree": 1, "disagree": 0, "too_close_to_tell": 3}, "on_each_pair's_order": {"agree": 4, "disagree": 1, "too_close_to_tell": 1}, "mean_difference": -6.5, "mean_absolute_difference_as_percent_of_the_mean_size": 98.0, "mean_absolute_difference_in_changes_between_members_as_percent_of_their_mean_size": 63.4}}}, {"quantity": "the change in the ballistic conductance along [100], in % of the bare film's", "methods_and_checks": ["Plane-wave DFT in VASP, for perfect, free-standing cuts through the crystal, relaxed in r²SCAN, and scaled to each other method's lattice. The cover has one atom in each repeat of the bare film, or 8.3 per nm². It's perfectly ordered, so it changes the bands but scatters nothing. Its atoms lie 3.5 Å apart, in rows that are 3.5 Å apart and run at 0° to [010] and 90° to [100]. PBEsol+SOC has spin–orbit coupling. Sizes are nominal. The ballistic conductance counts the open channels at 300 K, and isn't a resistivity. It hasn't been checked against measurements."], "members": [{"member": "F", "note": "Of the bare film. It has moments in r²SCAN, unlike the bulk in these runs. r²SCAN tends to overestimate a metal's moments, so they may be too large or spurious.", "r²SCAN": 50.0, "PBEsol": 6.0, "RPBE": 29.0}, {"member": "H", "note": "It has moments in r²SCAN, unlike the bulk in these runs. r²SCAN tends to overestimate a metal's moments, so they may be too large or spurious. The methods differ by over half on the largest moment, which is part of their spread.", "r²SCAN": 14.0, "PBEsol": 7.0, "RPBE": 31.0}, {"member": "N", "note": "Of the bare film. It has moments in r²SCAN, unlike the bulk in these runs. r²SCAN tends to overestimate a metal's moments, so they may be too large or spurious.", "r²SCAN": 36.0, "PBEsol": -2.0, "RPBE": 20.0}, {"member": "O", "note": "Of the bare film. It has moments in r²SCAN, unlike the bulk in these runs. r²SCAN tends to overestimate a metal's moments, so they may be too large or spurious.", "r²SCAN": -5.0, "PBEsol": -29.0, "RPBE": -15.0}], "agreement": {"margin": 3.0, "all methods": {"on_each_member's_sign": {"agree": 3, "disagree": 0, "too_close_to_tell": 1}, "on_each_pair's_order": {"agree": 4, "disagree": 1, "too_close_to_tell": 1}}, "PBEsol against r²SCAN": {"on_each_member's_sign": {"agree": 3, "disagree": 0, "too_close_to_tell": 1}, "on_each_pair's_order": {"agree": 4, "disagree": 1, "too_close_to_tell": 1}, "mean_difference": -28.2, "mean_absolute_difference_as_percent_of_the_mean_size": 107.6, "mean_absolute_difference_in_changes_between_members_as_percent_of_their_mean_size": 66.8}, "RPBE against r²SCAN": {"on_each_member's_sign": {"agree": 4, "disagree": 0}, "on_each_pair's_order": {"agree": 4, "disagree": 1, "too_close_to_tell": 1}, "mean_difference": -7.5, "mean_absolute_difference_as_percent_of_the_mean_size": 61.0, "mean_absolute_difference_in_changes_between_members_as_percent_of_their_mean_size": 64.2}}}]}